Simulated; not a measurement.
{"material": "Pnma SrHfO₃(010) on P4mm BaTiO₃(100)", "family": "junctions of semiconductors and insulators", "design": {"substrate": "BaTiO3", "film": "SrHfO3", "fit": 1}, "method": "One abrupt interface between two stoichiometric slabs in vacuum, at 0 K, with the film strained to the substrate. Indices are on the axes of each space group's standard setting. Each crystal was relaxed beforehand in r²SCAN+rVV10 in VASP. The learned potential PET-MAD ranked its faces and endings, and with D3 chose the arrangement, and but for magnetic metals and some other magnets set the film's thinning and inner displacements and each slab's far face, which DFT holds as they are. r²SCAN+rVV10 in our DFT code (PAW, 480 eV, dipole correction) relaxed up to 6 Å on each side of the interface, and the same atoms of each slab alone, for up to three pairs of endings. The values are those of the pair with the highest work of separation less the cost of its two cuts, which is the potential's less what the bare slabs gain in DFT. Band edges are those of the unstrained bulk crystals in HSE06, plus any spin–orbit shift from r²SCAN in VASP, lined up by the atoms' potentials in each slab's middle, and followed to the interface along any field there.", "check_against_measurements": {"summary": "The valence offsets were compared with published measurements on 103 pairs, whatever face was measured, and the conduction offsets on 40, many of them derived from measured gaps. They were 0.91 and 0.93 eV off (root mean square). Half of the valence offsets were within 0.38 eV, but 19 missed by over 1 eV, and the worst by 3.9 eV. Sorted afterwards, those with a face that is said to be made neutral by a partly filled plane, or with a warning of a field, did no better than predicting no change, and those with a gap of over 6 eV were about 1.2 eV off. The work and the dipole are unchecked. About a fifth of the library was added after this comparison: most of its magnets, ordered alloys and semimetals, every crystal of over 24 atoms, and those with Pr, Nd or a noble gas.", "properties": {"valence offset": {"bar": "missed, with a mean error in a change of 0.92 eV, against a bar of 0.35 and 1.76 for predicting no change", "least_change_taken_as_resolved": "0.95 eV"}, "conduction offset": {"bar": "missed, with a mean error in a change of 0.70 eV, against a bar of 0.35 and 1.42 for predicting no change", "least_change_taken_as_resolved": "0.95 eV"}}}, "warnings": ["Nothing tests how far the two crystals would react in time, or whether this interface could be grown. Other faces, endings or oxygen contents can give very different values."], "substrate": {"formula": "BaTiO3", "space_group": "P4mm", "lattice_lengths_A": [3.976, 3.976, 4.038], "face": "(100)", "cells_in_the_ending": 1, "outer_planes_before_relaxing": "TiO₂, BaO at 2.0 Å", "on_the_relaxed_bare_face": "each element's outermost atom lies at a depth of 0.0 Å for O, 0.1 Å for Ti and 1.9 Å for Ba", "hse06_gap_eV": 3.28, "r2scan_rvv10_gap_without_spin_orbit_coupling_eV": 2.21, "spin_orbit_coupling_included": true, "bare_ionisation_energy_eV": 7.45, "bare_electron_affinity_eV": 4.17}, "film": {"formula": "SrHfO3", "space_group": "Pnma", "lattice_lengths_A": [5.779, 8.146, 5.761], "face": "(010)", "cells_in_the_ending": 1, "outer_planes_before_relaxing": "Sr₂O₂, Hf₂O₂ at 1.9 Å, O₂ at 2.3 Å", "on_the_relaxed_bare_face": "each element's outermost atom lies at a depth of 0.0 Å for O, 0.1 Å for Sr and 2.0 Å for Hf", "note": "The lattice lengths are the unstrained crystal's, and the bare levels the strained film's.", "hse06_gap_eV": 5.74, "r2scan_rvv10_gap_without_spin_orbit_coupling_eV": 4.77, "spin_orbit_coupling_included": true, "bare_ionisation_energy_eV": 5.06, "bare_electron_affinity_eV": -0.68}, "fit": "1 cell of SrHfO₃(010) on 2 of BaTiO₃(100), with [100] along [011], in 32.1 Å² and 100 atoms; the film is strained by −1.0% and −2.6% in the plane and +1.3% along its normal", "values": {"valence_offset_eV": -0.43, "conduction_offset_eV": 2.03, "work_of_separation_J_per_m2": 3.1, "shortest_distance_across_A": 1.92, "interface_dipole_eV": -2.83, "alignment": "straddling (type I), with the lower conduction edge in BaTiO₃ and the higher valence edge in BaTiO₃"}, "standard_errors": {}, "definitions": {"valence_offset_eV": "The film's valence edge less the substrate's.", "conduction_offset_eV": "The film's conduction edge less the substrate's.", "work_of_separation_J_per_m2": "The energy to part the interface into two relaxed slabs, with the film still strained.", "shortest_distance_across_A": "The shortest distance between an atom of the substrate and one of the film.", "interface_dipole_eV": "How far joining raises the film's levels against the substrate's, from where a common vacuum level puts them."}, "search": ["the learned potential PET-MAD, with D3's dispersion, relaxed 64 placings of 4 pairs of endings, and has a work of separation of 3.16 J/m² for this one", "BaTiO₃ ends, before relaxing and in one cell of its face, in TiO₂, BaO at 2.0 Å", "SrHfO₃ ends, before relaxing and in one cell of its face, in Sr₂O₂, Hf₂O₂ at 1.9 Å, O₂ at 2.3 Å"], "other_endings": ["in the same DFT with BaTiO₃ ending in BaO, TiO₂ at 2.0 Å and SrHfO₃ ending in Hf₂O₂, O₂ at 0.6 Å, Sr₂O₂ at 2.3 Å, which ranks 0.59 J/m² behind: valence offset −0.29 eV, conduction offset +2.17 eV, dipole +2.77 eV and work of separation 2.50 J/m², with a bare ionisation energy of 3.83 eV for BaTiO₃, a bare ionisation energy of 6.88 eV for SrHfO₃ and Hf–O nearest across (its joined cell's furthest atom, of O, moved 0.17 Å)", "in the same DFT with SrHfO₃ ending in Hf₂O₂, O₂ at 0.6 Å, Sr₂O₂ at 2.3 Å, which ranks 0.66 J/m² behind: valence offset −0.05 eV, conduction offset +2.40 eV, dipole −0.62 eV and work of separation 2.43 J/m², with a bare ionisation energy of 6.88 eV for SrHfO₃ and O–Ti nearest across (its joined cell's furthest atom, of O, moved 0.78 Å)"], "bonding": "shortest distance across 1.92 Å (O–Ti, the film's atom first); contacts within 1.17 times their covalent radii and 0.7 Å of both atoms' shortest: O–Ti 6.2 per nm² at 1.92–1.93 Å, Sr–O 24.9 per nm² at 2.63–2.83 Å", "structure": {"cell_A": [[3.976, 4.038, 0.0], [-3.976, 4.038, 0.0], [0.0, 0.0, 51.84]], "symbols": "Ba O Ti O O Ba O Ti O O Ba O Ti O O Ba O Ti O O Ba O Ti O O Ba O Ti O O Ba O Ti O O Ba O Ti O O Ba O Ti O O Ba O Ti O O O O Hf Hf O O Sr Sr O O O O Hf Hf O O Sr Sr O O O O Hf Hf O O Sr Sr O O O O Hf Hf O O Sr Sr O O O O Hf Hf O O Sr Sr O O", "substrate_atoms": 50, "positions_from_the_learned_potential_A": [[0.01, 0.02, 6.63], [-2.0, 6.01, 6.58], [2.0, 2.07, 8.47], [1.99, 3.97, 8.48], [-0.01, 1.98, 8.49], [0.0, 0.01, 10.53], [-1.99, 6.01, 10.52], [1.99, 2.09, 12.49], [1.99, 3.95, 12.49], [-0.0, 1.97, 12.49], [-0.0, 0.01, 14.48], [-1.99, 6.01, 14.48], [1.99, 2.09, 16.47], [1.99, 3.95, 16.47], [-0.0, 1.97, 16.47], [-0.0, 0.01, 18.46], [-1.99, 6.01, 18.46], [2.04, 2.1, 20.43], [1.98, 3.95, 20.44], [-0.03, 1.97, 20.44], [0.02, 0.02, 22.42], [1.94, 1.99, 22.44], [-1.91, 6.12, 24.41], [1.97, 3.94, 24.51], [-0.05, 1.96, 24.51], [0.01, 4.06, 6.63], [1.98, 6.01, 6.58], [-1.97, 2.07, 8.47], [-1.99, 3.97, 8.48], [-0.01, 6.02, 8.49], [0.0, 4.05, 10.53], [1.99, 6.01, 10.52], [-1.99, 2.09, 12.49], [-1.99, 3.95, 12.49], [-0.0, 6.01, 12.49], [-0.0, 4.05, 14.48], [1.99, 6.01, 14.48], [-1.99, 2.09, 16.47], [-1.99, 3.95, 16.47], [-0.0, 6.01, 16.47], [-0.0, 4.05, 18.46], [1.99, 6.01, 18.46], [-1.93, 2.09, 20.43], [-2.0, 3.94, 20.46], [-0.04, 6.01, 20.46], [0.02, 4.05, 22.42], [1.99, 5.98, 22.43], [-1.93, 2.11, 24.41], [-1.98, 3.95, 24.38], [-0.04, 6.02, 24.37], [-2.2, 3.99, 44.86], [-0.01, 5.78, 45.26], [-1.93, 6.0, 44.79], [1.92, 6.04, 44.78], [2.12, 3.99, 44.56], [-0.01, 2.11, 44.67], [0.03, 0.08, 42.89], [0.05, 4.01, 42.97], [-1.73, 5.81, 42.82], [1.63, 6.14, 42.82], [-0.02, 2.33, 41.11], [2.34, 4.0, 40.97], [1.97, 6.0, 40.76], [-2.01, 6.02, 40.76], [-0.02, 5.68, 40.48], [-2.32, 4.0, 40.51], [-0.1, 7.91, 38.71], [-0.14, 3.91, 38.71], [1.77, 2.27, 38.71], [-1.69, 1.78, 38.71], [-2.32, 4.0, 36.91], [-0.02, 5.68, 36.94], [-2.0, 6.01, 36.64], [1.97, 6.01, 36.64], [2.29, 4.0, 36.38], [-0.02, 2.31, 36.35], [0.06, 0.08, 34.58], [0.1, 4.08, 34.58], [-1.8, 5.72, 34.58], [1.66, 6.21, 34.58], [-0.02, 2.31, 32.81], [2.29, 4.0, 32.78], [1.97, 6.01, 32.52], [-2.01, 6.01, 32.52], [-0.02, 5.68, 32.23], [-2.32, 4.0, 32.26], [-0.1, 7.91, 30.44], [-0.13, 3.91, 30.43], [1.78, 2.26, 30.47], [-1.7, 1.81, 30.47], [-2.39, 4.0, 28.59], [-0.02, 5.63, 28.62], [1.95, 1.99, 28.39], [1.98, 6.0, 28.4], [2.41, 4.0, 28.22], [-0.02, 2.45, 28.2], [-3.92, 4.06, 26.27], [0.03, 4.08, 26.27], [-1.91, 5.84, 26.33], [1.8, 6.08, 26.33]], "relaxed_positions_A": [[0.01, 0.02, 6.63], [-2.0, 6.01, 6.58], [2.0, 2.07, 8.47], [1.99, 3.97, 8.48], [-0.01, 1.98, 8.49], [0.0, 0.01, 10.53], [-1.99, 6.01, 10.52], [1.99, 2.09, 12.49], [1.99, 3.95, 12.49], [0.0, 1.97, 12.49], [0.0, 0.01, 14.48], [-1.99, 6.01, 14.48], [1.99, 2.09, 16.47], [1.99, 3.95, 16.47], [0.0, 1.97, 16.47], [0.0, 0.01, 18.46], [-1.99, 6.01, 18.46], [2.04, 2.1, 20.45], [1.98, 3.95, 20.44], [-0.03, 1.97, 20.44], [0.02, 0.02, 22.43], [1.94, 1.99, 22.43], [-1.91, 6.12, 24.43], [1.97, 3.94, 24.52], [-0.04, 1.96, 24.52], [0.01, 4.06, 6.63], [1.98, 6.01, 6.58], [-1.97, 2.07, 8.47], [-1.99, 3.97, 8.48], [-0.01, 6.02, 8.49], [0.0, 4.05, 10.53], [1.99, 6.01, 10.52], [-1.99, 2.09, 12.49], [-1.99, 3.95, 12.49], [0.0, 6.01, 12.49], [0.0, 4.05, 14.48], [1.99, 6.01, 14.48], [-1.99, 2.09, 16.47], [-1.99, 3.95, 16.47], [0.0, 6.01, 16.47], [0.0, 4.05, 18.46], [1.99, 6.01, 18.46], [-1.93, 2.09, 20.45], [-2.0, 3.95, 20.45], [-0.04, 6.01, 20.46], [0.03, 4.05, 22.43], [2.0, 5.99, 22.43], [-1.93, 2.11, 24.43], [-1.98, 3.96, 24.39], [-0.03, 6.03, 24.37], [-2.19, 4.0, 44.87], [-0.01, 5.78, 45.27], [-1.93, 6.0, 44.8], [1.93, 6.04, 44.8], [2.13, 3.99, 44.57], [-0.01, 2.11, 44.68], [0.03, 0.08, 42.9], [0.05, 4.01, 42.98], [-1.73, 5.81, 42.83], [1.63, 6.15, 42.83], [-0.01, 2.33, 41.12], [2.35, 4.0, 40.98], [1.97, 6.0, 40.77], [-2.01, 6.02, 40.77], [-0.02, 5.68, 40.49], [-2.32, 4.0, 40.52], [-0.1, 7.91, 38.72], [-0.13, 3.91, 38.72], [1.77, 2.28, 38.72], [-1.69, 1.78, 38.72], [-2.32, 4.0, 36.92], [-0.02, 5.68, 36.95], [-2.0, 6.02, 36.66], [1.97, 6.02, 36.66], [2.3, 4.0, 36.4], [-0.01, 2.32, 36.36], [0.07, 0.08, 34.59], [0.1, 4.08, 34.59], [-1.8, 5.72, 34.59], [1.66, 6.21, 34.59], [-0.02, 2.31, 32.82], [2.29, 4.0, 32.79], [1.97, 6.02, 32.53], [-2.0, 6.02, 32.53], [-0.02, 5.68, 32.24], [-2.32, 4.0, 32.27], [-0.1, 7.91, 30.46], [-0.13, 3.92, 30.46], [1.77, 2.25, 30.47], [-1.71, 1.81, 30.47], [-2.39, 4.0, 28.58], [-0.02, 5.62, 28.61], [1.95, 1.99, 28.41], [1.99, 6.0, 28.41], [2.41, 4.0, 28.22], [-0.02, 2.44, 28.19], [-3.92, 4.07, 26.29], [0.04, 4.09, 26.29], [-1.91, 5.85, 26.33], [1.8, 6.09, 26.33]], "largest_force_eV_per_A": 0.017}, "run_times": ["structure search with the learned potential PET-MAD and D3 (100 atoms): 201 s on 16 vCPUs (AMD EPYC).", "r²SCAN+rVV10 potentials and edges of a bulk crystal in our DFT code, 2 runs (5 to 20 atoms): 7 to 13 s each on 16 vCPUs (AMD EPYC, Intel Xeon).", "HSE06 band edges of a bulk crystal in our DFT code (5 atoms): 14 s on 16 vCPUs (Intel Xeon).", "HSE06 band edges of a bulk crystal in our DFT code (20 atoms): 32 s on 60 vCPUs (AMD EPYC).", "r²SCAN+rVV10 relaxation of a slab in our DFT code, 7 runs (50 to 100 atoms): 57 to 545 s each on 16 vCPUs (AMD EPYC, Intel Xeon).", "r²SCAN+rVV10 single point of a slab in our DFT code, 7 runs (50 to 100 atoms): 19 to 142 s each on 16 vCPUs (AMD EPYC, Intel Xeon)."]}